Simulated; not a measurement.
{"formula": "LaRhAl4Ge2", "space_group": "P4/mmm", "property": "plasma frequency and Fermi velocity", "method": {"name": "r²SCAN", "program": "The DFT code and BoltzTraP2 26.3.1", "known_error": "In our tests on 28 metals, its plasma frequencies missed the measured ones by 13% in the median and were mostly too high, most of all in the magnets Fe and FeSn, at 1.7 and 2.6 times the measured."}, "notes": ["BoltzTraP2 interpolated the bands from 2176 irreducible k-points. The sums over the Fermi surface are at 300 K, without spin–orbit coupling. The plasma frequency is Drude's, unscreened. All electrons are taken to have one mean free path λ, which isn't calculated. Correlations that make electrons heavier are left out."], "structure": {"cell": {"a": 4.279, "c": 8.174}, "sites": [["La", "1a", 0, 0, 0], ["Rh", "1b", 0, 0, 0.5], ["Al", "4i", 0, 0.5, 0.3382], ["Ge", "2h", 0.5, 0.5, 0.1488]], "relaxed_in": "r²SCAN", "starting_structure": "a guess, made by putting other elements into another crystal's structure, and relaxing or resizing it with learned potentials"}, "values": {"plasma_frequency_eV": 3.28, "rms_fermi_velocity_1e5_m_per_s": 5.25, "resistivity_times_mean_free_path_1e-16_ohm_m2": 26.1, "lowest_plasma_frequency_eV": 2.56, "highest_plasma_frequency_eV": 3.59, "resistivity_times_mean_free_path_along_best_axis_1e-16_ohm_m2": 22.6, "resistivity_times_mean_free_path_along_worst_axis_1e-16_ohm_m2": 38.1}, "ground_state": {"method": "r²SCAN", "program": "dft", "energy_above_hull_meV_per_atom": 0, "magnetic_order": "none"}, "notes_on_the_results": {"notes": ["The plasma frequency is 3.59 eV in the ab plane and 2.56 along c, with a root mean square of 3.28. On their own k-mesh, these sums have 0.28 states per eV and atom at the Fermi level.", "The resistivity times λ is 22.6 × 10⁻¹⁶ Ω m² in the ab plane and 38.1 along c, with a harmonic mean of 26.1."]}, "run_times": {"this_property": ["r²SCAN single point with band energies, 2 runs (8 atoms, 294 k-points): 12 s (bands at 60 k-points) and 17 s (bands at 140 k-points) on 4 vCPUs (AMD EPYC).", "r²SCAN single point with band energies, 7 runs (8 atoms, 294 k-points): from 6 s (bands at 324 k-points) to 24 s (bands at 2,176 k-points) on 16 vCPUs (AMD EPYC), summing to 88 s.", "BoltzTraP2, band interpolation and Boltzmann transport, 5 runs (8 atoms, 4 bands): from 4 s (60 irreducible k-points) to 43 s (2,176 irreducible k-points) on 4 vCPUs (AMD EPYC), summing to 70 s.", "Together these used 30 vCPU-minutes."]}}